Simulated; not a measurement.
{"series": "Adsorption of acetone on bare oxides", "what_changes": "the oxide", "about": "These values are gathered from the members' own records, and the series may have further members that aren't given here. A pair of members is compared in the methods that have both. The methods disagree on it if two put it in opposite orders, each by more than any stated margin, and it's otherwise too close to tell if one is within that margin. Signs are counted likewise. A percentage is null where the mean size is within the margin. Agreement between methods doesn't show that they're right.", "quantities": [{"quantity": "adsorption energy, in eV", "methods_and_checks": ["Plane-wave PAW DFT, with one adsorbate in a periodic slab's cell. A learned potential proposed the poses, r²SCAN+rVV10 relaxed the best, and the other functionals took its lowest structure, which they relaxed again on metals and left as it was elsewhere, so another form may be lower in them. Each value is for the lowest structure found in which the adsorbate stays whole, counted from the clean slab and the free adsorbate, and is negative for binding. A member that reacted in every start, or in effect in its lowest structure, is missing. Reactions weren't searched for and no barrier was calculated, so a member with no remark on a lower product may be only metastable too. Members can also differ in their cell, as each one's coverage shows, and unlike surfaces in their slab's thickness and in how fully they're ended."], "members": [{"member": "bare α-Al₂O₃(0001)", "note": "0.7 per nm²; O bonded to the surface's Al at 1.87 Å", "r²SCAN+rVV10": -1.75, "rev-vdW-DF2": -1.56, "RPBE-D3": -1.48, "HSE06-D3": -1.77, "ωB97M-V": -1.72}, {"member": "bare anatase TiO₂(101)", "note": "0.9 per nm²; O bonded to the surface's Ti at 2.16 Å", "r²SCAN+rVV10": -1.19, "rev-vdW-DF2": -1.0, "RPBE-D3": -0.86, "HSE06-D3": -1.15, "ωB97M-V": -1.19}, {"member": "bare Cu₂O(111)", "note": "0.8 per nm²; O bonded to the surface's Cu at 1.86 Å; counted from another form of the clean slab, 0.11 eV below its first in r²SCAN+rVV10", "r²SCAN+rVV10": -1.31, "rev-vdW-DF2": -1.15, "RPBE-D3": -1.12, "HSE06-D3": -1.33, "ωB97M-V": -1.39}, {"member": "bare monoclinic ZrO₂(-111)", "note": "0.8 per nm²; O bonded to the surface's Zr at 1.98 Å, with 1 Zr–O bond of the slab opened", "r²SCAN+rVV10": -1.64, "rev-vdW-DF2": -1.39, "RPBE-D3": -1.13, "HSE06-D3": -1.79, "ωB97M-V": -1.69}, {"member": "bare α-MoO₃(010)", "note": "0.8 per nm²; no bond to the surface", "r²SCAN+rVV10": -0.56, "rev-vdW-DF2": -0.41, "RPBE-D3": -0.36, "HSE06-D3": -0.43, "ωB97M-V": -0.54}, {"member": "bare monoclinic HfO₂(-111)", "note": "0.8 per nm²; O bonded to the surface's Hf at 1.97 Å, with 1 Hf–O bond of the slab opened", "r²SCAN+rVV10": -1.75, "rev-vdW-DF2": -1.43, "RPBE-D3": -1.15, "HSE06-D3": -1.79, "ωB97M-V": -1.71}, {"member": "bare monoclinic WO₃(001)", "note": "0.9 per nm²; O bonded to the surface's W at 2.24 Å", "r²SCAN+rVV10": -1.4, "rev-vdW-DF2": -1.18, "RPBE-D3": -0.89, "HSE06-D3": -1.19, "ωB97M-V": -1.38}], "agreement": {"margin": 0.05, "all methods": {"on_each_member's_sign": {"agree": 7, "disagree": 0}, "on_each_pair's_order": {"agree": 14, "disagree": 1, "too_close_to_tell": 6}}, "rev-vdW-DF2 against r²SCAN+rVV10": {"on_each_member's_sign": {"agree": 7, "disagree": 0}, "on_each_pair's_order": {"agree": 18, "disagree": 0, "too_close_to_tell": 3}, "mean_difference": 0.211, "mean_absolute_difference_as_percent_of_the_mean_size": 15.4, "mean_absolute_difference_in_changes_between_members_as_percent_of_their_mean_size": 14.3}, "RPBE-D3 against r²SCAN+rVV10": {"on_each_member's_sign": {"agree": 7, "disagree": 0}, "on_each_pair's_order": {"agree": 15, "disagree": 1, "too_close_to_tell": 5}, "mean_difference": 0.373, "mean_absolute_difference_as_percent_of_the_mean_size": 27.2, "mean_absolute_difference_in_changes_between_members_as_percent_of_their_mean_size": 41.6}, "HSE06-D3 against r²SCAN+rVV10": {"on_each_member's_sign": {"agree": 7, "disagree": 0}, "on_each_pair's_order": {"agree": 16, "disagree": 1, "too_close_to_tell": 4}, "mean_difference": 0.0214, "mean_absolute_difference_as_percent_of_the_mean_size": 6.4, "mean_absolute_difference_in_changes_between_members_as_percent_of_their_mean_size": 29.5}, "ωB97M-V against r²SCAN+rVV10": {"on_each_member's_sign": {"agree": 7, "disagree": 0}, "on_each_pair's_order": {"agree": 17, "disagree": 0, "too_close_to_tell": 4}, "mean_difference": -0.00286, "mean_absolute_difference_as_percent_of_the_mean_size": 2.5, "mean_absolute_difference_in_changes_between_members_as_percent_of_their_mean_size": 10.8}}}]}